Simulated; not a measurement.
{"title": "Cd dissolved in Ta₄N₅", "series": ["Cd in conducting nitrides, between the sites", "Cd in conducting nitrides, on a metal's site", "Cd in conducting nitrides, on a non-metal's site", "Guests in Ta₄N₅, between the sites", "Guests in Ta₄N₅, on the N site", "Guests in Ta₄N₅, on the Ta site"], "method": "Plane-wave PAW DFT in our DFT code, in a neutral periodic cell of the ideal crystal, of fixed size, at 0 K, with no zero-point energy or spin–orbit coupling. The learned potential PET-MAD-S 1.6 proposed starting structures, and gives none of the values. r²SCAN relaxed them with quicker settings: a 2×2×2 k-mesh, a smearing of 0.2 eV, coarser grids, larger cores for a host's late metals, and plane waves that fade out around 390 eV. r²SCAN's energies are single points at those structures, on a 5×5×5 mesh (interpolated from a coarser one) with that cutoff at 510 eV and a search for lower electronic and magnetic states, and are extrapolated from a smearing of 0.1 eV to none. PBEsol, RPBE and optB86b-vdW gave single points on the coarse mesh, with spin only where r²SCAN has moments and with those structures stretched to each one's own lattice, and take r²SCAN's correction for the mesh. Tantalum has 13 valence electrons.", "definitions": "A solution energy is that of putting one guest atom in the crystal, and is positive where that costs energy. The guest comes from hexagonal close-packed Cd. A removed host atom goes to a reservoir at either of two limits. Each is where the host meets that pure element (body-centred cubic Ta; N₂ gas) or, if that comes first, where the other element's vacancies cost nothing. Each method has its own limits, which are named as in r²SCAN. These are outer bounds, which ignore antisites, the host's other compounds and any that the guest would form. A relaxation volume is by how much the defect would swell the crystal at a fixed shape (which the bulk modulus also assumes), from the cell's pressure. The strain energy is roughly what that swelling would take off the solution energy, and hasn't been taken off. A route's highest saddle includes the making of any vacancy, and so is its activation energy in equilibrium, along its easiest direction. Routes and sites that aren't listed aren't compared, and may be lower.", "known_errors": "These solution energies haven't been checked against measurements. Interstitials' barriers in compounds haven't been checked against measurements. In tests, a final mesh 1.6 times as dense moved 9 solution energies by 0.03 eV on average (0.9% of their size, and 0.06 eV at most). Cells of twice the size moved 15 solution energies by 0.05 eV on average (1.4% of their size, and 0.19 eV at most). VASP in our DFT code's place moved 9 solution energies by 0.01 eV on average (0.3% of their size, and 0.03 eV at most).", "doubts": ["Some of these results are doubtful; see the notes after them."], "host": {"name": "Ta₄N₅", "structure": "rock salt with ordered vacancies on a fifth of the metal sites", "space_group": "I4/m (87)", "r²SCAN lattice constants, Å": [6.864, 6.864, 4.267], "r²SCAN bulk modulus, GPa": 311, "supercell": "135 sites, at least 12.6 Å from their images", "formation energy, eV per atom": {"r²SCAN": -1.26, "PBEsol": -1.26, "RPBE": -0.89, "optB86b-vdW": -1.26}, "r²SCAN mean Bader charges, e": {"Ta": 2.19, "N": -1.75}, "r²SCAN chemical potentials, in eV from the pure elements'": {"Ta-rich": {"Ta": 0.0, "N": -2.27}, "N-rich (where Ta vacancies cost nothing)": {"Ta": -1.96, "N": -0.7}}}, "sites": {"on the Ta site": {"solution energy, eV": {"against pure Ta": {"r²SCAN": 4.47, "PBEsol": 5.19, "RPBE": 4.66, "optB86b-vdW": 4.97}, "Ta-rich": {"r²SCAN": 4.47, "PBEsol": 5.19, "RPBE": 4.66, "optB86b-vdW": 4.97}, "N-rich (where Ta vacancies cost nothing)": {"r²SCAN": 2.51, "PBEsol": 2.36, "RPBE": 2.89, "optB86b-vdW": 2.42}}, "agreement": "r²SCAN, PBEsol, RPBE and optB86b-vdW put its value against pure Ta from 4.47 to 5.19 eV, a spread of 16% of r²SCAN's value.", "in r²SCAN": {"guest's nearest atoms' distances, Å": {"N": [2.22, 2.23, 2.25, 2.25, 2.25, 2.34]}, "guest's Bader charge, e": 1.16, "guest's Bader volume, Å³": 11.6, "guest's moment, μB": 0.0, "relaxation volume, Å³": 6.6, "those distances in the perfect crystal, Å": {"N": [2.07, 2.14, 2.14, 2.17, 2.2, 2.21]}, "guest's distance from the site, Å": 0.13, "largest move of a host atom, Å": 0.18, "strain energy of the fixed cell, eV": 0.03, "atoms around the guest (x y z from it, Å)": "N 0.78 2.07 0.00; N -2.07 0.84 0.00; N 0.13 -0.15 2.24; N 0.13 -0.15 -2.24; N -0.50 -2.20 0.00; N 2.22 -0.75 0.00; Ta -1.97 0.56 -2.15; Ta -1.97 0.56 2.16; Ta -1.07 2.82 0.00; Ta 2.66 1.44 0.00; Ta -0.68 -2.13 -2.19; Ta -0.67 -2.13 2.19; Ta 2.30 -0.68 -2.06; Ta 2.30 -0.68 2.06; Ta 1.54 -2.87 0.00"}}, "on the N site": {"solution energy, eV": {"against pure N": {"r²SCAN": 5.75, "PBEsol": 5.49, "RPBE": 5.23, "optB86b-vdW": 5.57}, "Ta-rich": {"r²SCAN": 3.49, "PBEsol": 3.22, "RPBE": 3.62, "optB86b-vdW": 3.3}, "N-rich (where Ta vacancies cost nothing)": {"r²SCAN": 5.05, "PBEsol": 5.49, "RPBE": 5.04, "optB86b-vdW": 5.34}}, "agreement": "r²SCAN, PBEsol, RPBE and optB86b-vdW put its value against pure N from 5.23 to 5.75 eV, a spread of 9% of r²SCAN's value.", "in r²SCAN": {"guest's nearest atoms' distances, Å": {"N": [2.31, 2.31, 2.31, 2.35, 2.64], "Ta": [2.79, 2.79, 2.84, 2.84]}, "guest's Bader charge, e": 0.5, "guest's Bader volume, Å³": 13.7, "guest's moment, μB": 0.0, "relaxation volume, Å³": 7.9, "those distances in the perfect crystal, Å": {"Ta": [2.14, 2.14, 2.17, 2.2, 2.21]}, "guest's distance from the site, Å": 1.72, "largest move of a host atom, Å": 0.14, "strain energy of the fixed cell, eV": 0.04, "atoms around the guest (x y z from it, Å)": "N 0.48 -0.14 -2.25; N 0.48 -0.14 2.25; N 1.17 2.00 0.00; N -0.17 -2.34 0.00; N 2.52 -0.77 0.00; Ta -1.56 0.59 2.24; Ta -1.56 0.59 -2.24; Ta -1.03 2.65 0.00; Ta -2.31 -1.66 0.00; Ta -0.28 -2.11 2.23; Ta -0.28 -2.11 -2.23; Ta 1.24 1.81 -2.25; Ta 1.24 1.81 2.26; Ta 2.43 -0.92 2.18; Ta 2.43 -0.92 -2.18; N -0.83 2.62 -2.13; N -0.83 2.62 2.13", "each Wyckoff site's energy over the lowest, with the quicker settings, eV": [["2b", 0.83], ["8h", 0.0]]}}, "added, as an interstitial": {"solution energy, eV": {"r²SCAN": 4.37, "PBEsol": 4.32, "RPBE": 4.71, "optB86b-vdW": 4.3}, "agreement": "r²SCAN, PBEsol, RPBE and optB86b-vdW put it from 4.30 to 4.71 eV, a spread of 9% of r²SCAN's value.", "in r²SCAN": {"form": "The guest lies off the sites, 2.13 Å from the nearest.", "guest's nearest atoms' distances, Å": {"N": [2.25, 2.25, 2.28, 2.28, 2.28, 2.28]}, "guest's Bader charge, e": 1.09, "guest's Bader volume, Å³": 11.4, "guest's moment, μB": 0.0, "relaxation volume, Å³": 11.3, "atoms around the guest (x y z from it, Å)": "N 0.00 0.00 2.25; N 0.00 0.00 -2.25; N -2.17 0.67 0.00; N 2.17 -0.67 0.00; N 0.67 2.17 0.00; N -0.67 -2.17 0.00; Ta -1.98 0.76 2.25; Ta 1.98 -0.76 -2.25; Ta -0.76 -1.98 -2.25; Ta 0.76 1.98 2.25; Ta -0.76 -1.98 2.25; Ta 0.76 1.98 -2.25; Ta 1.98 -0.76 2.25; Ta -1.98 0.76 -2.25; Ta 1.55 -2.82 0.00; Ta -2.82 -1.55 0.00; Ta 2.82 1.55 0.00; Ta -1.55 2.82 0.00", "strain energy of the fixed cell, eV": 0.08}}}, "compared": {"Ta-rich": {"lowest of these sites": {"r²SCAN": "N site", "PBEsol": "N site", "RPBE": "N site", "optB86b-vdW": "N site"}, "each route's highest saddle over the guest on its lowest site, eV": {"as an interstitial": {"r²SCAN": 4.66, "PBEsol": 5.47, "RPBE": 4.8, "optB86b-vdW": 5.11}}}, "N-rich (where Ta vacancies cost nothing)": {"lowest of these sites": {"r²SCAN": "Ta site", "PBEsol": "Ta site", "RPBE": "Ta site", "optB86b-vdW": "Ta site"}, "each route's highest saddle over the guest on its lowest site, eV": {"as an interstitial": {"r²SCAN": 5.63, "PBEsol": 6.33, "RPBE": 5.52, "optB86b-vdW": 5.99}}}}, "notes_on_the_results": {"doubts": ["The route as an interstitial has doubts, which its own record lists."]}, "run_times": ["r²SCAN relaxation of the perfect supercell, in our DFT code (135 atoms): 188 s on 16 vCPUs (AMD EPYC).", "r²SCAN single points at the full cutoff, on the fine mesh with a search for lower electronic states, and on the coarse mesh, in our DFT code (135 atoms): 647 s on 16 vCPUs (AMD EPYC).", "single points in PBEsol, RPBE, optB86b-vdW, in our DFT code (135 atoms): 196 s on 8 vCPUs (AMD EPYC).", "relaxations of a reference crystal or molecule in each functional, in our DFT code, 8 runs (1 to 9 atoms): 5 to 170 s each on 8 vCPUs (AMD EPYC).", "a search for single sites' forms with the learned potential PET-MAD-S 1.6, which only proposes structures, 2 runs (135 atoms): 116 to 503 s each on 4 vCPUs (AMD EPYC).", "r²SCAN relaxations of one site, in our DFT code, 2 runs (135 atoms): 244 to 665 s each on 8 vCPUs (AMD EPYC 9755).", "r²SCAN single points at the full cutoff, on the fine mesh with a search for lower electronic states, and on the coarse mesh, in our DFT code, 6 runs (135 to 136 atoms): 34 to 76 s each on one H100.", "single points in PBEsol, RPBE, optB86b-vdW, in our DFT code, 3 runs (135 to 136 atoms): 10 to 27 s each on one H100.", "a search for forms and paths with the learned potential PET-MAD-S 1.6, which only proposes structures, 2 runs (136 atoms): 3,243 to 5,652 s each on 8 vCPUs (AMD EPYC).", "a stretch of the search for the lowest path, which is many r²SCAN relaxations and elastic bands, in our DFT code, 3 runs (136 atoms): 275 to 476 s each on one H100.", "a search for forms and paths with the learned potential PET-OMat-S 1.0, which only proposes structures (136 atoms): 1,561 s on 8 vCPUs (AMD EPYC)."]}